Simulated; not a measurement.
{"formula": "Sr2Pd5Cu5", "space_group": "Pmmm", "property": "Bader charges", "method": {"name": "r²SCAN, with Bader's analysis of the density", "program": "our DFT code", "known_error": "In our tests on over 100 crystals, our DFT code's and VASP's mean charges of an element differed by 0.01 e in the median, and by about 0.3 e at most, in perchlorates, where our DFT code's match a calculation with all the electrons."}, "notes": ["Sites are numbered by element in the order of the structure's list, and are given only where an element's atoms differ by 0.05 e or more.", "A Bader charge is not an oxidation state: in a salt it's usually smaller, and in an alloy it also counts how the atoms share the space.", "Our own script averages the atoms' charges, and gives any maximum of the density on a bond between two like atoms of a non-metal or metalloid to those atoms.", "Electrons between the atoms, as in an electride, count as an atom's unless the density has a maximum there."], "caution": "The crystal's structure or ground state is in some doubt; see the notes after the results.", "values": {"mean_charges_e": {"Sr": 1.41, "Pd": -0.54, "Cu": -0.03}, "charges_of_unlike_sites_e": {"Cu1": -0.05, "Cu2": 0.01, "Cu3": -0.05}, "mean_basin_volumes_Å3": {"Sr": 17.8, "Pd": 20.0, "Cu": 13.8}}, "structure": {"cell": {"a": 4.04, "b": 5.518, "c": 9.186}, "sites": [["Sr", "1a", 0, 0, 0], ["Sr", "1g", 0, 0.5, 0.5], ["Pd", "1d", 0.5, 0, 0.5], ["Pd", "4v", 0.5, 0.2514, 0.2417], ["Cu", "1f", 0.5, 0.5, 0], ["Cu", "2q", 0, 0, 0.3317], ["Cu", "2r", 0, 0.5, 0.1535]], "relaxed_in": "r²SCAN", "starting_structure": "a guess, made by putting other elements into another crystal's structure, and relaxing or resizing it with learned potentials"}, "ground_state": {"method": "r²SCAN", "program": "our DFT code", "energy_above_hull_meV_per_atom": 0, "magnetic_order": "none"}, "notes_on_the_results": {"notes": ["The remaining notes are on the crystal's structure and ground state.", "Learned potentials relaxed some other structures of this formula and put them higher, and DFT didn't calculate them, so one may still be lower."]}, "run_times": {"this_property": ["Our DFT code, r²SCAN single point with Bader charges (12 atoms, 432 k-points): 39 s on 4 vCPUs (AMD EPYC)."]}}